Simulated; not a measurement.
{"subject": "a clean grain boundary", "material": "MoP (WC type)", "boundary": "(42-61) twin boundary", "method": "Plane-wave PAW DFT in our DFT code, at 0 K, without vibrations or spin–orbit coupling. The cell is a periodic bicrystal of 92 atoms, with two equivalent boundaries about 12 Å apart. r²SCAN relaxed its atoms (to 0.01 eV/Å, from a shaken start in place of the program's test for saddles) and its third vector, with the other two held at r²SCAN's bulk lattice. The boundary's energy is the bicrystal's excess over the perfect crystal, on the same k-points in the plane. The work of separation is the energy to part one boundary into two faces in the same repeat, so it has no plastic work and no larger reconstruction. The faces are as the cut leaves them, and may keep part of the boundary. r²SCAN relaxed the faces on a coarser mesh, and their energy is on the bicrystal's. The values in PBEsol and RPBE are single points on r²SCAN's structures, scaled evenly to each method's own bulk volume. The bicrystal's mesh has 60 k-points, a Gaussian smearing of 0.15 eV is extrapolated to none, and the smooth cutoff's middle is 450 eV in r²SCAN, 450 eV in PBEsol and 450 eV in RPBE. The search for lower electronic states was on for these energies.", "search": "Potentials only proposed the structures. 1,078 trials, many with annealing, varied the grains' slide and the boundary's number of atoms, in repeats of up to 2 coincidence cells, at the crystal's own composition. Most ran on the learned potential NEP89, and the learned potential PET-MAD ranked the best. The first two searches, which were independent, ended on the same energy. r²SCAN relaxed 4 candidates, and this is the lowest that ended soundly, or the simplest within 0.003 J/m² plus 0.7% of it. The cut is the weakest that the potential found among 86 flat and wavy ones, with the two weakest compared in r²SCAN.", "lab_check": "Our energies of conducting compounds' boundaries have no lab check, as we found no usable measurement.", "our_tests": "These are of samples from all our crystals. Of 62 boundaries searched again, about three times as long and from other seeds, 4 fell by 3 to 5% in energy and no other by over 1%. In 30, grains 1.7 times as thick changed the energy by 1.3% on average (at most 6.5%), and the excess volume by 0.03 Å (10% of its mean). Relaxing 13 again, with no symmetry and the program's own tolerances and test for saddles, left 12 within 0.5%, while one grain of the other transformed. On six, VASP's r²SCAN was within 3% of our DFT code's in the work of separation, and in the energy within 4%, or 0.003 J/m² for a twin of 0.02.", "doubts": ["Its work of separation is an upper bound, as a larger repeat or a further search may find a weaker cut."], "geometry": {"relation": "The upper grain is the lower one turned by 180° about the boundary's normal.", "disorientation_deg": 42, "lower_grain's_directions": {"x": "[-12-1-6]"}, "r²SCAN_lattice_constants_A": [3.235, 3.235, 3.181], "in_series": ["twins by 180° about the boundary's normal"]}, "boundary_energy_J_m2": {"r²SCAN": 1.818, "PBEsol": 1.857, "RPBE": 1.629}, "work_of_separation_J_m2": {"r²SCAN": 3.2, "PBEsol": 3.57, "RPBE": 2.66}, "agreement": "The methods agree on the sign of the boundary's energy, and span 13% of r²SCAN's value. The methods agree on the sign of the work of separation, and span 28% of r²SCAN's value.", "r²SCAN_plain_faces": {"about": "r²SCAN relaxed the perfect crystal's slab, 14 Å thick or more and in its smallest repeat, at the flat cut on this plane that the potential found weakest. Where the grains' planes differ, it's the mean of their two slabs. The work to those faces is the work of that cleaving less the boundary's energy.", "work_of_cleaving_the_perfect_crystal_J_m2": 5.04, "work_of_separation_to_those_faces_J_m2": 3.22}, "r²SCAN_form": {"about": "A bond joins unlike atoms within 3.07 Å, so any between like atoms go uncounted. An atom is disturbed if its nearest shells, of twelve or more atoms, lie, as a root mean square, over a tenth of the shortest bond from their places in either grain. A hole's radius is the distance from its middle to the nearest nucleus. Counts are for one boundary.", "excess_volume_A3_per_A2": 0.3, "repeat_in_coincidence_cells": 1, "repeat's_area_A2": 55.2, "the_boundary's_plane_is": "no mirror or glide plane", "disturbed_atoms_per_nm2": 43.5, "net_bonds_missing_per_nm2": 10.9, "bonds_cut_in_separation_per_nm2": 12.7, "shortest_distances_A": {"bicrystal": {"Mo–Mo": 2.69, "Mo–P": 2.23, "P–P": 2.61}, "bulk": {"Mo–Mo": 3.18, "Mo–P": 2.45, "P–P": 3.18}}, "roomiest_hole's_radius_A": {"bicrystal": 2.3, "bulk": 2.03}}, "r²SCAN_sites": {"about": "The 12 most disturbed of the boundary's unlike sites, and then the bulk's.", "columns": ["element", "height_over_the_boundary_A", "in_each_repeat", "bonds", "shortest_bond_A", "mean_bond_A", "voronoi_volume_A3", "bader_charge_e"], "rows": [["P", -0.28, 1, 4, 2.23, 2.39, 16.4, -0.64], ["Mo", -0.79, 1, 5, 2.39, 2.54, 15.2, 0.68], ["P", 0.61, 1, 5, 2.48, 2.57, 15.8, -0.66], ["Mo", 0.16, 1, 5, 2.28, 2.45, 15.4, 0.72], ["P", -0.4, 1, 5, 2.42, 2.49, 17.4, -0.81], ["P", -1.3, 1, 5, 2.28, 2.38, 14.1, -0.7], ["Mo", 1.55, 1, 5, 2.23, 2.36, 13.7, 0.71], ["Mo", -1.27, 1, 5, 2.34, 2.41, 15.7, 0.72], ["P", 1.23, 1, 5, 2.36, 2.45, 16.6, -0.77], ["Mo", 0.68, 1, 5, 2.36, 2.47, 16.2, 0.78], ["P", -1.48, 1, 5, 2.48, 2.53, 16.4, -0.7], ["Mo", 1.7, 1, 5, 2.38, 2.42, 15.5, 0.75], ["Mo", "bulk", null, 6, 2.45, 2.45, 14.4, 0.81], ["P", "bulk", null, 6, 2.45, 2.45, 14.4, -0.81]]}, "r²SCAN_other_forms": [{"repeat_in_coincidence_cells": 1, "boundary_energy_J_m2": 1.922, "excess_volume_A3_per_A2": 0.36}, {"repeat_in_coincidence_cells": 2, "boundary_energy_J_m2": 1.982, "excess_volume_A3_per_A2": 0.33}], "r²SCAN_structure": {"about": "The relaxed bicrystal, in Cartesian Å. One boundary lies at z = 12.32, and the other at about 0.", "cell": [[7.138, 0.0, 0.0], [-3.472, 7.735, 0.0], [0.0, 0.0, 24.634]], "atoms": ["Mo -0.39 7.35 0.16", "P -2.50 6.05 0.61", "Mo 0.21 0.73 0.68", "P 1.71 7.37 1.23", "Mo 4.43 1.91 1.55", "Mo 1.59 3.33 1.70", "P 2.22 1.04 1.87", "Mo -1.28 4.65 2.24", "P -0.51 2.35 2.37", "Mo 3.07 6.06 2.73", "P 3.71 3.73 2.88", "P 0.90 5.03 3.29", "Mo 0.23 7.37 3.30", "Mo 0.85 0.96 3.86", "P -1.93 6.35 3.87", "Mo 5.16 2.34 4.37", "P 2.37 7.70 4.41", "Mo 2.31 3.69 4.84", "P 3.01 1.32 4.95", "Mo -0.52 5.01 5.34", "P 0.18 2.66 5.48", "Mo 3.79 6.35 5.90", "P 4.47 4.01 6.00", "Mo 0.96 7.70 6.43", "P 1.62 5.34 6.51", "Mo 1.59 1.31 6.96", "P -1.19 6.68 7.01", "Mo 5.90 2.66 7.49", "P 6.59 0.31 7.55", "Mo 3.05 3.99 7.99", "P 3.73 1.64 8.07", "Mo 0.22 5.35 8.52", "P 0.90 2.99 8.62", "Mo -2.62 6.68 9.00", "P -1.93 4.35 9.11", "Mo 5.13 0.30 9.53", "P 2.37 5.70 9.59", "Mo 2.30 1.63 10.09", "P -0.49 7.04 10.25", "Mo -0.49 2.95 10.62", "P 0.16 0.46 10.83", "P 4.44 2.10 11.02", "Mo 3.69 4.38 11.04", "Mo 0.97 5.64 11.53", "P 1.64 3.29 11.92", "P -1.36 4.70 12.04", "Mo 4.06 0.39 12.48", "P 6.17 1.69 12.92", "Mo 3.45 7.00 12.99", "P 1.96 0.37 13.54", "Mo -0.76 5.82 13.86", "Mo 2.08 4.41 14.02", "P 1.44 6.70 14.19", "Mo 4.94 3.09 14.56", "P 4.18 5.39 14.69", "Mo 0.60 1.68 15.05", "P -0.04 4.01 15.20", "P 2.77 2.70 15.61", "Mo 3.44 0.37 15.62", "Mo 2.81 6.77 16.18", "P 5.60 1.39 16.18", "Mo -1.50 5.40 16.68", "P 1.29 0.04 16.73", "Mo 1.35 4.04 17.16", "P 0.66 6.41 17.27", "Mo 4.19 2.73 17.66", "P 3.49 5.07 17.80", "Mo -0.12 1.38 18.21", "P -0.80 3.73 18.31", "Mo 2.71 0.03 18.75", "P 2.05 2.40 18.82", "Mo 2.07 6.42 19.28", "P 4.86 1.05 19.33", "Mo -2.23 5.08 19.81", "P -2.92 7.43 19.87", "Mo 0.61 3.74 20.31", "P -0.07 6.09 20.39", "Mo 3.44 2.38 20.84", "P 2.76 4.75 20.94", "Mo 6.28 1.06 21.32", "P 5.60 3.39 21.43", "Mo -1.46 7.44 21.85", "P 1.29 2.04 21.91", "Mo 1.37 6.10 22.41", "P 4.16 0.70 22.57", "Mo 4.15 4.79 22.93", "P 3.51 7.27 23.15", "P -0.78 5.64 23.33", "Mo -0.02 3.36 23.36", "Mo 2.70 2.10 23.84", "P 2.02 4.45 24.24", "P 5.03 3.04 24.35"]}, "notes_on_the_results": {"doubts": ["In r²SCAN, PBEsol and RPBE the cleaved cell is spin-polarised."]}, "run_times": ["search for the boundary's low forms, on the learned potential NEP89 (in LAMMPS) and the learned potential PET-MAD, 2 runs: 967 to 993 s each on 16 vCPUs (AMD EPYC).", "r²SCAN relaxation of the bulk, in our DFT code (2 atoms): 25 s on 16 vCPUs (AMD EPYC).", "r²SCAN relaxation of one form of the boundary, with single points of it and of the perfect crystal, in our DFT code, 3 runs (88 to 92 atoms): 275 to 917 s each on 16 vCPUs (AMD EPYC, Intel Xeon).", "r²SCAN relaxation of one form of the boundary, with single points of it and of the perfect crystal, in our DFT code (188 atoms): 561 s on 32 vCPUs (AMD EPYC).", "r²SCAN single points of the bicrystal and the perfect crystal, in our DFT code (92 atoms): 807 s on 16 vCPUs (AMD EPYC).", "search for the weakest cut, on the learned potential PET-MAD (92 atoms): 151 s on 16 vCPUs (AMD EPYC).", "r²SCAN relaxation and single point of the cleaved cell, in our DFT code, 2 runs (92 atoms): 1,981 to 2,918 s each on 32 vCPUs (AMD EPYC).", "PBEsol relaxation of the bulk, in our DFT code (2 atoms): 21 s on 16 vCPUs (AMD EPYC).", "PBEsol single points of the bicrystal and the perfect crystal, in our DFT code (92 atoms): 24 s on one H100.", "PBEsol single point of the cleaved cell, in our DFT code (92 atoms): 28 s on one H100.", "RPBE relaxation of the bulk, in our DFT code (2 atoms): 25 s on 16 vCPUs (AMD EPYC).", "RPBE single points of the bicrystal and the perfect crystal, in our DFT code (92 atoms): 31 s on one H100.", "RPBE single point of the cleaved cell, in our DFT code (92 atoms): 41 s on one H100.", "r²SCAN single points of the bicrystal and the perfect crystal, in our DFT code, 2 runs (92 to 188 atoms): 50 to 85 s each on one H100.", "search for the perfect crystal's weakest flat cut, on the learned potential PET-MAD (54 atoms): 30 s on 8 vCPUs (Intel Xeon).", "r²SCAN relaxation and single point of the cleaved cell, in our DFT code (54 atoms): 120 s on one H100."]}